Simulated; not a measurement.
{"formula": "Ra3CeSe7", "space_group": "Imm2", "property": "Bader charges", "method": {"name": "r²SCAN+rVV10, with Bader's analysis of the density", "program": "our DFT code", "known_error": "In our tests on over 100 crystals, our DFT code's and VASP's mean charges of an element differed by 0.01 e in the median, and by about 0.3 e at most, in perchlorates, where our DFT code's match a calculation with all the electrons."}, "notes": ["Sites are numbered by element in the order of the structure's list, and are given only where an element's atoms differ by 0.05 e or more.", "A Bader charge is not an oxidation state: in a salt it's usually smaller, and in an alloy it also counts how the atoms share the space.", "Our own script averages the atoms' charges, and gives any maximum of the density on a bond between two like atoms of a non-metal or metalloid to those atoms.", "The values leave out spin–orbit coupling.", "The remaining notes are on the crystal's structure and ground state.", "Nearly all the compounds of Ra from which the hull is built are copies of like elements' compounds, so a missing competing phase is likelier than usual.", "r²SCAN leaves the 4f electron of trivalent Ce at the Fermi level, which can make an insulator a metal. A partly filled 4f shell has several states in r²SCAN, and a calculation can end in one that is up to 0.1 eV per atom above the lowest.", "With spin–orbit coupling a gap in r²SCAN+rVV10 is usually too narrow, so it needn't be nearer the real one than the gap without."], "caution": "The crystal's structure or ground state is in some doubt; see the notes after the results.", "values": {"mean_charges_e": {"Ra": 1.48, "Ce": 1.86, "Se": -0.9}, "charges_of_unlike_sites_e": {"Se1": -1.17, "Se2": -0.64, "Se3": -1.25, "Se4": -0.67}, "mean_basin_volumes_Å3": {"Ra": 31.2, "Ce": 19.3, "Se": 34.9}}, "structure": {"cell": {"a": 5.868, "b": 12.669, "c": 9.672}, "sites": [["Ra", "2a", 0, 0, 0], ["Ra", "4d", 0, 0.2585, 0.2934], ["Ce", "2b", 0, 0.5, 0.9121], ["Se", "2a", 0, 0, 0.3603], ["Se", "4c", 0.2976, 0, 0.6947], ["Se", "4d", 0, 0.2715, 0.9494], ["Se", "4d", 0, 0.4061, 0.6233]], "relaxed_in": "r²SCAN+rVV10", "starting_structure": "a guess, made by putting other elements into another crystal's structure, with its cell estimated from like compounds, by learned potentials and a fit to DFT's volumes"}, "ground_state": {"method": "r²SCAN+rVV10", "program": "our DFT code", "energy_above_hull_meV_per_atom": 8, "magnetic_order": "none"}, "notes_on_the_results": {"notes": ["The remaining notes are on the crystal's structure and ground state.", "At its size, the gap in r²SCAN+rVV10 is typically 20 to 40% too narrow, by our tests, and can be under half the real one.", "Its Ce comes out tetravalent, with no moment, which is doubtful in a compound without N, O, F or Cl: in our tests Ce was trivalent in all 30 such compounds that had a gap and a measured structure, though most of their formulas ask for that. So the real crystal, if it exists, may have moments on Ce, and then a narrower gap or none, whatever the method's usual error."]}, "run_times": {"this_property": ["Our DFT code, r²SCAN+rVV10 single point with Bader charges (11 atoms, 135 k-points): 83 s on 4 vCPUs (AMD EPYC)."]}}